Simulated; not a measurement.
{"formula": "FrLu3F10", "space_group": "P3m1", "property": "orbital make-up of the electronic states", "method": {"name": "r²SCAN, with Löwdin's projections of the states", "program": "our DFT code", "known_error": "In our tests on 61 crystals, our DFT code and VASP agreed within 0.05 eV on a centre and 1 point on a share nine times in ten, but another choice of orbitals often changes a share by 10 to 60% of itself, and typically moves a centre by 0.1 eV, or by 0.3 for an early metal's d and 0.7 for a metal's p."}, "notes": ["Our DFT code projects the states on free atoms' orbitals, made orthogonal by Löwdin's method, and our own script averages over energy, so counts and shares are approximate.", "A shell's centre is the mean energy of the middle 80% of its filled states, over all its element's atoms, and its marks are the means around their 10% and 90% points. Its count includes its share of the bonds, so a formally empty shell has one too.", "What a shell has below the lowest energy that is counted, as in the 2s bands of N, O and F, is left out, so its count can be short.", "Energies are from the valence-band top, and states are counted down to −12 eV. A shell may have gaps between its marks, so its centre is a mean and needn't be a level. Weight in a distant band can pull a mark far out, and the centre too.", "The shares of the highest filled and the lowest empty state are means over any states that are degenerate with them. Those within 0.3 eV can differ, since a flatter band nearby can outweigh that state.", "The d shell of Lu is wide enough to take in part of the neighbours' states, so its weight in the filled states can be too high.", "r²SCAN puts Lu's filled 4f levels too high, so their centre is too shallow, and their share of the highest filled states can be too high.", "These states are calculated without spin–orbit coupling, which would split Lu 4f.", "The remaining notes are on the crystal's structure and ground state.", "Nearly all the compounds of Fr from which the hull is built are copies of like elements' compounds, so a missing competing phase is likelier than usual.", "r²SCAN puts Lu's filled 4f levels above fluorine's 2p band, so a fluoride's gap can be too narrow in r²SCAN. In our tests two Lu fluorides' gaps lay 1.2 to 1.3 eV under those with Y in place of Lu, against 0.2 to 0.3 in HSE06.", "The gap of a halide in r²SCAN is typically 25 to 35% too narrow, by our tests.", "With spin–orbit coupling a gap in r²SCAN is usually too narrow, so it needn't be nearer the real one than the gap without."], "caution": "Some of these results are doubtful; see the notes after them.", "structure": {"cell": {"a": 7.965, "c": 4.287}, "sites": [["Fr", "1a", 0, 0, 0], ["Lu", "3d", 0.49, 0.51, 0.4514], ["F", "1b", "1/3", "2/3", 0.312], ["F", "3d", 0.1696, 0.8304, 0.5191], ["F", "3d", 0.4981, 0.5019, 0.9505], ["F", "3d", 0.7853, 0.2147, 0.4356]], "relaxed_in": "r²SCAN", "starting_structure": "a guess, made by putting other elements into another crystal's structure, with its cell estimated from like compounds, by learned potentials and a fit to DFT's volumes"}, "values": {"filled_shells": {"Lu 5d": {"electrons_per_atom": 1.0, "centre_eV": -2.9, "lower_mark_eV": -3.9, "upper_mark_eV": -1.7}, "Lu 4f": {"electrons_per_atom": 14.0, "centre_eV": -0.43, "lower_mark_eV": -1.1, "upper_mark_eV": -0.2}, "F 2p": {"electrons_per_atom": 5.6, "centre_eV": -2.15, "lower_mark_eV": -3.5, "upper_mark_eV": -0.9}}, "shares_within_0.3_eV_of_the_valence_band_top_percent": {"Lu 4f": 79, "F 2p": 20, "the rest": 1}, "shares_within_0.3_eV_of_the_conduction_band_bottom_percent": {"Lu 5d": 2, "F 2p": 1, "the rest": 97}, "shares_of_the_highest_filled_state_percent": {"Lu 4f": 74, "F 2p": 25, "the rest": 1}, "shares_of_the_lowest_empty_state_percent": {"Lu 5d": 2, "the rest": 98}}, "ground_state": {"method": "r²SCAN", "program": "our DFT code", "energy_above_hull_meV_per_atom": 0, "magnetic_order": "none"}, "notes_on_the_results": {"notes": ["The rest of the states lies in shells that aren't named, such as most elements' outer s, or in no orbital, as between the atoms. At the conduction-band bottom it is so large that the named shells are a poor description. Most metals' empty p shells aren't projected on, so their neighbours' counts and shares take in part of that weight."]}, "run_times": {"this_property": ["Our DFT code, r²SCAN single point with density of states (14 atoms, 96 k-points, 832-point k-mesh for the density of states): 27 s on 16 vCPUs (AMD EPYC)."]}}